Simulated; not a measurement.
{"material": "I4/mmm MoSi₂(001) on Pnma SrSnO₃(001)", "family": "metals on semiconductors and insulators", "design": {"substrate": "SrSnO3", "film": "MoSi2", "fit": 1}, "method": "One abrupt interface between two stoichiometric slabs in vacuum, at 0 K, with the film strained to the substrate. Each crystal was relaxed beforehand in r²SCAN+rVV10 in VASP. The learned potential PET-MAD ranked its faces and endings, and with D3 chose the arrangement, and but for a ferromagnet set the film's thinning and inner displacements and each slab's far face, which DFT holds as they are. r²SCAN+rVV10 in our DFT code (PAW, 480 eV, dipole correction) relaxed up to 6 Å on each side of the interface, and the same atoms of each slab alone, for up to three pairs of endings. The values are those of the pair with the highest work of separation less what its two cuts cost in the potential. Band edges are those of the unstrained bulk crystals in HSE06, plus any spin–orbit shift from r²SCAN in VASP, lined up by the atoms' potentials in each slab's middle, and followed to the interface along any field there.", "check_against_measurements": {"summary": "The barriers were compared with published measurements on 249 pairs, whatever face was measured and with a pair's two barriers related by its measured gap, and were 0.45 eV off for electrons and 0.53 for holes (root mean square), with the largest misses on wide gaps. Their differences between two substrates under one metal beat predicting none, though for electrons only narrowly without the gaps of over 5 eV, but those between two metals on one substrate didn't: they were 0.44 eV off against 0.38, though 70% of those measured at 0.2 eV or more had the right sign. The works were compared with those of 62 pairs, mostly from liquid drops on ceramics or glass and then raised by 28% (the median by which the solid metals' calculated surface energies exceed their liquids' measured surface tensions), and were 0.76 J/m² too high on average, most of all on nitrides, SiC and diamond, and their differences were worse than predicting none (1.04 against 0.54 J/m²). The dipole is unchecked. Where two metals' barriers were calculated to differ by 0.65 eV or more, the measured difference was typically a third of that, so a ranking of metals is the calculation's, and may not hold in real contacts. The 25 electron barriers that were calculated at 0.6 eV or less, with 1.5 eV or more for holes, were 0.5 eV too low on average. About a fifth of the library was added after this comparison: most of its magnets, ordered alloys and semimetals, every crystal of over 24 atoms, and those with Pr, Nd or a noble gas. Eleven electron barriers with those metals, seven of them Cr's, were then 0.77 eV off, or 0.43 without Cr on BN, which was 2.2 eV too low. Three more were stopped unfinished.", "properties": {"electron barrier": {"bar": "missed, with an error in a change of substrate of 0.63 eV, against a bar of 0.40 and 1.31 for predicting no change", "least_change_taken_as_resolved": "0.65 eV"}, "hole barrier": {"bar": "missed, with an error in a change of substrate of 0.80 eV, against a bar of 0.40 and 1.71 for predicting no change", "least_change_taken_as_resolved": "0.8 eV"}}, "failed": {"a barrier's change between two metals on one substrate": "an error of 0.44 eV, against a bar of 0.40 and 0.38 for predicting no change", "work of separation": "an error in a change of 1.04 J/m², against a bar of 0.45 and 0.54 for predicting no change"}}, "warnings": ["Nothing tests whether the two crystals would react, or whether this interface could be grown. Other faces, endings or oxygen contents can give very different values."], "caution": "Some of these results are doubtful; see the notes after them.", "substrate": {"formula": "SrSnO3", "space_group": "Pnma", "lattice_lengths_A": [5.719, 8.081, 5.718], "face": "(001)", "cells_in_the_ending": 1, "outer_planes_before_relaxing": "O₂, O at 0.9 Å, Sr₂Sn₂ at 1.2 Å, O at 1.6 Å", "hse06_gap_eV": 3.57, "spin_orbit_coupling_included": true, "bare_ionisation_energy_eV": 7.52, "bare_electron_affinity_eV": 3.94}, "film": {"formula": "MoSi2", "space_group": "I4/mmm", "lattice_lengths_A": [3.198, 3.198, 7.817], "face": "(001)", "cells_in_the_ending": 1, "outer_planes_before_relaxing": "Si, Mo at 1.3 Å, Si at 2.6 Å", "bare_work_function_eV": 4.62}, "fit": "9 cells of MoSi₂(001) on 2 of SrSnO₃(001), with [1-30] along [110], in 92.4 Å² and 221 atoms; the film is strained by +3.2% and −2.7% in the plane and +0.4% along its normal", "values": {"electron_barrier_eV": 0.12, "hole_barrier_eV": 3.45, "work_of_separation_J_per_m2": 2.65, "shortest_distance_across_A": 1.61, "interface_dipole_eV": 0.55}, "standard_errors": {"work_of_separation_J_per_m2": 0.02, "electron_barrier_eV": 0.23, "hole_barrier_eV": 0.23, "interface_dipole_eV": 0.09, "shortest_distance_across_A": 0.02}, "definitions": {"electron_barrier_eV": "The substrate's conduction edge less the Fermi level.", "hole_barrier_eV": "The Fermi level less the substrate's valence edge.", "work_of_separation_J_per_m2": "The energy to part the interface into two relaxed slabs, with the film still strained.", "shortest_distance_across_A": "The shortest distance between an atom of the substrate and one of the film.", "interface_dipole_eV": "How far joining raises the film's levels against the substrate's, from where a common vacuum level puts them.", "standard_errors": "Rough allowances for tied endings, a field in a slab or charge in r²SCAN's bands. They aren't statistical, and leave out the method's own error."}, "search": ["the learned potential PET-MAD, with D3's dispersion, relaxed 30 placings of 2 pairs of endings, and has a work of separation of 2.65 J/m² for this one", "SrSnO₃ ends, before relaxing and in one cell of its face, in O₂, O at 0.9 Å, Sr₂Sn₂ at 1.2 Å, O at 1.6 Å", "MoSi₂ ends, before relaxing and in one cell of its face, in Si, Mo at 1.3 Å, Si at 2.6 Å"], "other_endings": ["in the same DFT with SrSnO₃ ending in O, O at 0.4 Å, O at 1.2 Å, Sr₂Sn₂ at 1.6 Å, which ranks 0.11 J/m² behind: electron barrier −0.12 eV, hole barrier 3.69 eV, dipole +0.37 eV and work of separation 2.69 J/m²", "another pair of endings ties with the first, in this ranking or in the potential's alone, so its values could have come first"], "bonding": "shortest distance across 1.61 Å (Si–O, the film's atom first); contacts within 1.17 times their covalent radii and 0.7 Å of both atoms' shortest: Si–O 6.5 per nm² at 1.61–1.71 Å, Si–Sn 1.1 per nm² at 2.82 Å, Si–Sr 2.2 per nm² at 3.50–3.54 Å", "structure": {"cell_A": [[5.719, 8.081, 0.0], [-5.719, 8.081, 0.0], [0.0, 0.0, 44.8]], "symbols": "O O O Sr Sn Sn Sr O O O O O O Sr Sn Sn Sr O O O O O O Sr Sn Sn Sr O O O O O O Sr Sn Sn Sr O O O O O O Sr Sn Sn Sr O O O O O O Sr Sn Sn Sr O O O O O O Sr Sn Sn Sr O O O O O O Sr Sn Sn Sr O O O O O O Sr Sn Sn Sr O O O O O O Sr Sn Sn Sr O O O O O O Sr Sn Sn Sr O O O O O O Sr Sn Sn Sr O O O O O O Sr Sn Sn Sr O O O O O O Sr Sn Sn Sr O O O Si Mo Si Si Mo Si Si Mo Si Si Mo Si Si Mo Si Si Mo Si Si Mo Si Si Mo Si Si Mo Si Si Mo Si Si Mo Si Si Mo Si Si Mo Si Si Mo Si Si Mo Si Si Mo Si Si Mo Si Si Mo Si Si Mo Si Si Mo Si Si Mo Si Si Mo Si Si Mo Si Si Mo Si Si Mo Si Si Mo Si Si Mo Si", "substrate_atoms": 140, "positions_from_the_learned_potential_A": [[1.72, 8.01, 6.81], [1.72, 4.11, 6.81], [-0.33, 2.02, 7.39], [2.87, 6.06, 7.73], [0.1, 3.99, 7.9], [-5.61, 8.13, 7.9], [-2.89, 10.1, 7.53], [-0.29, 14.14, 7.99], [-1.68, 8.3, 8.95], [-1.67, 11.9, 8.95], [-4.6, 8.34, 9.62], [1.12, 3.78, 9.62], [2.74, 6.06, 10.26], [-0.2, 10.1, 10.71], [2.86, 4.04, 10.66], [-2.86, 8.08, 10.66], [0.13, 6.06, 10.71], [-2.74, 10.1, 11.05], [4.47, 7.8, 11.92], [-1.24, 12.4, 11.92], [1.62, 7.8, 12.29], [1.62, 4.32, 12.29], [0.07, 2.02, 13.15], [3.01, 6.06, 13.5], [0.0, 4.04, 13.53], [0.0, 0.0, 13.53], [-3.01, 10.1, 13.56], [-0.07, 14.14, 13.91], [-1.62, 8.36, 14.78], [-1.62, 11.84, 14.78], [-4.47, 8.36, 15.15], [1.24, 3.76, 15.15], [2.79, 6.06, 16.01], [-0.15, 10.1, 16.36], [2.86, 4.04, 16.39], [-2.86, 8.08, 16.39], [0.15, 6.06, 16.42], [-2.79, 10.1, 16.77], [4.47, 7.8, 17.64], [-1.24, 12.4, 17.64], [1.62, 7.8, 18.01], [1.62, 4.32, 18.01], [0.07, 2.02, 18.87], [3.01, 6.06, 19.22], [0.0, 4.04, 19.25], [0.0, 0.0, 19.25], [-3.01, 10.1, 19.28], [-0.07, 14.14, 19.63], [-1.62, 8.36, 20.49], [-1.62, 11.84, 20.49], [-4.52, 8.31, 20.9], [1.25, 3.81, 20.84], [3.0, 6.04, 21.77], [-0.17, 10.08, 21.97], [2.84, 4.05, 22.09], [-2.87, 8.07, 22.08], [0.05, 6.0, 22.1], [-2.84, 10.1, 22.32], [4.37, 7.73, 23.56], [-1.39, 12.16, 23.65], [1.45, 7.54, 23.54], [1.44, 4.34, 23.57], [0.13, 1.97, 24.47], [2.8, 6.0, 24.86], [0.07, 3.93, 25.13], [-5.67, 8.1, 25.07], [-3.0, 10.12, 24.69], [-0.91, 13.6, 26.1], [-1.48, 8.93, 26.1], [2.13, 3.87, 26.14], [-4.0, 8.01, 6.81], [1.72, 12.19, 6.81], [-0.33, 10.1, 7.39], [-2.85, 6.06, 7.73], [0.1, 12.07, 7.9], [0.1, 8.13, 7.9], [2.83, 10.1, 7.53], [-0.29, 6.06, 7.99], [4.04, 8.3, 8.95], [-1.67, 3.82, 8.95], [1.12, 8.34, 9.62], [1.12, 11.86, 9.62], [-2.98, 6.06, 10.26], [-0.2, 2.02, 10.71], [2.86, 12.12, 10.66], [2.86, 8.08, 10.66], [0.13, 14.14, 10.71], [2.98, 10.1, 11.05], [-1.24, 7.8, 11.92], [-1.24, 4.32, 11.92], [-4.1, 7.8, 12.29], [1.62, 12.4, 12.29], [0.07, 10.1, 13.15], [-2.71, 6.06, 13.5], [0.0, 12.12, 13.53], [0.0, 8.08, 13.53], [2.71, 10.1, 13.56], [-0.07, 6.06, 13.91], [4.1, 8.36, 14.78], [-1.62, 3.76, 14.78], [1.24, 8.36, 15.15], [1.24, 11.84, 15.15], [-2.93, 6.06, 16.01], [-0.15, 2.02, 16.36], [2.86, 12.12, 16.39], [2.86, 8.08, 16.39], [0.15, 14.14, 16.42], [2.93, 10.1, 16.77], [-1.24, 7.8, 17.64], [-1.24, 4.32, 17.64], [-4.1, 7.8, 18.01], [1.62, 12.4, 18.01], [0.07, 10.1, 18.87], [-2.71, 6.06, 19.22], [0.0, 12.12, 19.25], [0.0, 8.08, 19.25], [2.71, 10.1, 19.28], [-0.07, 6.06, 19.63], [4.1, 8.36, 20.49], [-1.62, 3.76, 20.49], [1.27, 8.35, 20.85], [1.21, 11.87, 20.93], [-2.85, 6.07, 21.76], [-0.15, 2.07, 21.99], [2.82, 12.14, 22.12], [2.85, 8.07, 22.12], [0.05, 14.15, 22.12], [2.95, 10.09, 22.5], [-1.26, 7.91, 23.48], [-1.39, 4.32, 23.47], [-4.1, 7.82, 23.74], [1.46, 12.68, 23.77], [0.57, 10.1, 24.34], [-2.58, 6.2, 24.81], [0.1, 11.97, 25.1], [0.19, 8.27, 24.95], [3.05, 10.33, 24.94], [0.03, 6.53, 26.0], [2.23, 8.3, 26.07], [-2.7, 4.35, 26.22], [-1.84, 9.16, 37.99], [-4.06, 9.61, 36.74], [-1.84, 9.16, 35.49], [0.38, 8.71, 34.19], [-1.84, 9.16, 32.92], [-4.06, 9.62, 31.61], [-1.84, 9.16, 30.32], [-4.04, 9.62, 29.01], [-1.7, 9.13, 27.73], [0.71, 10.96, 37.99], [-1.52, 11.41, 36.74], [0.7, 10.96, 35.49], [2.93, 10.51, 34.19], [0.7, 10.96, 32.92], [-1.52, 11.41, 31.62], [0.71, 10.96, 30.33], [-1.5, 11.41, 29.09], [0.65, 11.04, 27.73], [-2.47, 4.67, 37.99], [1.02, 13.2, 36.74], [-2.47, 4.67, 35.49], [-0.25, 4.23, 34.19], [-2.47, 4.68, 32.92], [1.02, 13.21, 31.62], [-2.46, 4.66, 30.33], [1.02, 13.22, 29.11], [-2.52, 4.6, 27.79], [0.07, 6.47, 37.99], [-2.16, 6.92, 36.74], [0.07, 6.47, 35.49], [2.29, 6.02, 34.19], [0.07, 6.47, 32.92], [-2.16, 6.91, 31.61], [0.07, 6.47, 30.32], [-2.15, 6.9, 29.06], [0.06, 6.49, 27.7], [2.61, 8.27, 37.99], [0.39, 8.72, 36.74], [2.61, 8.27, 35.49], [4.83, 7.82, 34.19], [2.61, 8.27, 32.92], [0.38, 8.71, 31.62], [2.61, 8.25, 30.33], [0.39, 8.72, 29.1], [2.47, 8.22, 27.71], [-0.57, 1.98, 37.99], [2.93, 10.51, 36.74], [-0.57, 1.98, 35.49], [-4.06, 9.61, 34.19], [-0.57, 1.98, 32.92], [2.92, 10.51, 31.61], [-0.56, 1.98, 30.3], [2.91, 10.48, 29.07], [-0.58, 2.0, 27.79], [1.98, 3.78, 37.99], [-0.25, 4.23, 36.74], [1.98, 3.78, 35.49], [-1.52, 11.41, 34.19], [1.97, 3.78, 32.92], [-0.25, 4.23, 31.61], [1.98, 3.78, 30.32], [-0.24, 4.24, 29.06], [2.08, 3.82, 27.76], [-1.2, 13.65, 37.99], [2.29, 6.02, 36.74], [-1.2, 13.65, 35.49], [1.02, 13.2, 34.19], [-1.2, 13.65, 32.92], [2.29, 6.02, 31.62], [-1.21, 13.66, 30.33], [2.3, 6.03, 29.06], [-1.13, 13.63, 27.74], [-4.38, 7.37, 37.99], [4.83, 7.82, 36.74], [-4.38, 7.37, 35.49], [-2.16, 6.92, 34.19], [-4.38, 7.37, 32.92], [4.83, 7.82, 31.61], [-4.38, 7.39, 30.32], [4.81, 7.82, 29.05], [-4.38, 7.38, 27.78]], "relaxed_positions_A": [[1.72, 8.01, 6.81], [1.72, 4.11, 6.81], [-0.33, 2.02, 7.39], [2.87, 6.06, 7.73], [0.1, 3.99, 7.9], [-5.61, 8.13, 7.9], [-2.89, 10.1, 7.53], [-0.29, 14.14, 7.99], [-1.68, 8.3, 8.95], [-1.67, 11.9, 8.95], [-4.6, 8.34, 9.62], [1.12, 3.78, 9.62], [2.74, 6.06, 10.26], [-0.2, 10.1, 10.71], [2.86, 4.04, 10.66], [-2.86, 8.08, 10.66], [0.13, 6.06, 10.71], [-2.74, 10.1, 11.05], [4.47, 7.8, 11.92], [-1.24, 12.4, 11.92], [1.62, 7.8, 12.29], [1.62, 4.32, 12.29], [0.07, 2.02, 13.15], [3.01, 6.06, 13.5], [0.0, 4.04, 13.53], [0.0, 0.0, 13.53], [-3.01, 10.1, 13.56], [-0.07, 14.14, 13.91], [-1.62, 8.36, 14.78], [-1.62, 11.84, 14.78], [-4.47, 8.36, 15.15], [1.24, 3.76, 15.15], [2.79, 6.06, 16.01], [-0.15, 10.1, 16.36], [2.86, 4.04, 16.39], [-2.86, 8.08, 16.39], [0.15, 6.06, 16.42], [-2.79, 10.1, 16.77], [4.47, 7.8, 17.64], [-1.24, 12.4, 17.64], [1.62, 7.8, 18.01], [1.62, 4.32, 18.01], [0.07, 2.02, 18.87], [3.01, 6.06, 19.22], [0.0, 4.04, 19.25], [0.0, 0.0, 19.25], [-3.01, 10.1, 19.28], [-0.07, 14.14, 19.63], [-1.62, 8.36, 20.49], [-1.62, 11.84, 20.49], [-4.5, 8.33, 20.88], [1.26, 3.8, 20.83], [3.01, 6.05, 21.73], [-0.18, 10.08, 21.97], [2.85, 4.07, 22.1], [-2.88, 8.07, 22.1], [0.04, 6.0, 22.11], [-2.83, 10.1, 22.32], [4.36, 7.79, 23.54], [-1.37, 12.2, 23.62], [1.44, 7.52, 23.53], [1.46, 4.39, 23.56], [0.23, 2.0, 24.43], [2.81, 6.02, 24.91], [0.09, 3.95, 25.13], [-5.69, 8.16, 25.13], [-2.96, 10.13, 24.71], [-0.91, 13.58, 26.12], [-1.49, 8.87, 26.09], [2.14, 3.87, 26.13], [-4.0, 8.01, 6.81], [1.72, 12.19, 6.81], [-0.33, 10.1, 7.39], [-2.85, 6.06, 7.73], [0.1, 12.07, 7.9], [0.1, 8.13, 7.9], [2.83, 10.1, 7.53], [-0.29, 6.06, 7.99], [4.04, 8.3, 8.95], [-1.67, 3.82, 8.95], [1.12, 8.34, 9.62], [1.12, 11.86, 9.62], [-2.98, 6.06, 10.26], [-0.2, 2.02, 10.71], [2.86, 12.12, 10.66], [2.86, 8.08, 10.66], [0.13, 14.14, 10.71], [2.98, 10.1, 11.05], [-1.24, 7.8, 11.92], [-1.24, 4.32, 11.92], [-4.1, 7.8, 12.29], [1.62, 12.4, 12.29], [0.07, 10.1, 13.15], [-2.71, 6.06, 13.5], [0.0, 12.12, 13.53], [0.0, 8.08, 13.53], [2.71, 10.1, 13.56], [-0.07, 6.06, 13.91], [4.1, 8.36, 14.78], [-1.62, 3.76, 14.78], [1.24, 8.36, 15.15], [1.24, 11.84, 15.15], [-2.93, 6.06, 16.01], [-0.15, 2.02, 16.36], [2.86, 12.12, 16.39], [2.86, 8.08, 16.39], [0.15, 14.14, 16.42], [2.93, 10.1, 16.77], [-1.24, 7.8, 17.64], [-1.24, 4.32, 17.64], [-4.1, 7.8, 18.01], [1.62, 12.4, 18.01], [0.07, 10.1, 18.87], [-2.71, 6.06, 19.22], [0.0, 12.12, 19.25], [0.0, 8.08, 19.25], [2.71, 10.1, 19.28], [-0.07, 6.06, 19.63], [4.1, 8.36, 20.49], [-1.62, 3.76, 20.49], [1.27, 8.36, 20.83], [1.22, 11.86, 20.89], [-2.87, 6.08, 21.72], [-0.15, 2.07, 22.02], [2.81, 12.15, 22.13], [2.85, 8.07, 22.13], [0.05, 14.17, 22.17], [2.93, 10.1, 22.48], [-1.26, 7.9, 23.45], [-1.39, 4.31, 23.43], [-4.12, 7.79, 23.73], [1.47, 12.68, 23.74], [0.56, 10.09, 24.31], [-2.57, 6.23, 24.87], [0.14, 11.95, 25.12], [0.21, 8.27, 24.95], [3.08, 10.33, 24.93], [0.04, 6.55, 26.01], [2.19, 8.32, 26.07], [-2.78, 4.33, 26.22], [-1.84, 9.13, 37.99], [-4.07, 9.58, 36.75], [-1.84, 9.13, 35.5], [0.38, 8.68, 34.19], [-1.84, 9.13, 32.92], [-4.07, 9.58, 31.61], [-1.86, 9.11, 30.31], [-4.05, 9.57, 28.95], [-1.76, 9.0, 27.73], [0.7, 10.92, 37.99], [-1.52, 11.37, 36.75], [0.7, 10.93, 35.5], [2.92, 10.48, 34.19], [0.7, 10.93, 32.92], [-1.52, 11.37, 31.63], [0.7, 10.95, 30.31], [-1.54, 11.35, 29.07], [0.6, 11.02, 27.74], [-2.48, 4.64, 37.99], [1.02, 13.17, 36.75], [-2.48, 4.64, 35.5], [-0.25, 4.19, 34.19], [-2.48, 4.64, 32.92], [1.02, 13.18, 31.63], [-2.47, 4.63, 30.32], [1.02, 13.2, 29.08], [-2.52, 4.59, 27.79], [0.07, 6.44, 37.99], [-2.16, 6.88, 36.75], [0.07, 6.44, 35.5], [2.29, 5.99, 34.19], [0.06, 6.44, 32.92], [-2.16, 6.88, 31.63], [0.07, 6.44, 30.31], [-2.14, 6.84, 29.05], [0.07, 6.5, 27.72], [2.61, 8.23, 37.99], [0.38, 8.68, 36.75], [2.61, 8.23, 35.5], [4.83, 7.78, 34.19], [2.61, 8.23, 32.92], [0.38, 8.68, 31.63], [2.6, 8.23, 30.32], [0.38, 8.72, 29.08], [2.45, 8.22, 27.71], [-0.57, 1.95, 37.99], [2.92, 10.48, 36.75], [-0.57, 1.95, 35.5], [-4.07, 9.58, 34.19], [-0.57, 1.95, 32.92], [2.93, 10.47, 31.62], [-0.58, 1.95, 30.26], [2.9, 10.45, 29.03], [-0.59, 1.9, 27.75], [1.97, 3.74, 37.99], [-0.25, 4.19, 36.75], [1.97, 3.74, 35.5], [-1.52, 11.37, 34.19], [1.97, 3.74, 32.92], [-0.25, 4.19, 31.61], [1.96, 3.75, 30.31], [-0.24, 4.22, 29.04], [2.07, 3.81, 27.76], [-1.2, 13.62, 37.99], [2.29, 5.99, 36.75], [-1.21, 13.62, 35.5], [1.02, 13.17, 34.19], [-1.21, 13.62, 32.92], [2.29, 5.99, 31.63], [-1.21, 13.6, 30.33], [2.31, 6.01, 29.02], [-1.15, 13.56, 27.76], [-4.38, 7.33, 37.99], [4.83, 7.78, 36.75], [-4.38, 7.33, 35.5], [-2.16, 6.88, 34.19], [-4.38, 7.33, 32.92], [4.83, 7.78, 31.61], [-4.38, 7.36, 30.28], [4.8, 7.75, 29.05], [-4.33, 7.38, 27.72]], "largest_force_eV_per_A": 0.076}, "notes_on_the_results": {"known_limit": "The crystals have begun to react or mix, which the values include, where atoms have lost at least half of their shortest bonds to their own crystal and are bonded to the other: 3 O of SrSnO₃ (from Sn to Si). Against measurements of liquid metals on crystals with a gap, this method's works of separation did worse than predicting no change. They are those of ideal, clean faces, and can be many times the measured ones, above all on diamond, SiC and nitrides. Where a line on other endings gives only their values, their warnings weren't printed. Such an ending may have a field, charge in its bands, next to no gap or rearranged atoms, as about half of those in a test of junctions did.", "warnings": ["The Fermi level has reached r²SCAN's own conduction band, whose carriers hold it back, so the barriers are less sure. The edges are read just behind the relaxed atoms.", "The interface has rearranged, moving an atom of O in SrSnO₃ by 2.0 Å. The work includes that, and another search could end elsewhere."]}, "run_times": ["structure search with the learned potential PET-MAD and D3 (221 atoms): 832 s on 16 vCPUs (AMD EPYC).", "r²SCAN+rVV10 potentials and edges of a bulk crystal in our DFT code (20 atoms): 15 s on 16 vCPUs (AMD EPYC).", "HSE06 band edges of a bulk crystal in our DFT code (20 atoms): 12 s on 60 vCPUs (AMD EPYC).", "r²SCAN+rVV10 relaxation of a slab in our DFT code, 5 runs (81 to 221 atoms): 29 to 813 s each on 16 vCPUs (AMD EPYC, Intel Xeon).", "r²SCAN+rVV10 single point of a slab in our DFT code, 2 runs (221 atoms): 329 to 470 s each on 60 vCPUs (AMD EPYC, Intel Xeon).", "r²SCAN+rVV10 single point of a slab in our DFT code, 3 runs (81 to 140 atoms): 54 to 253 s each on 16 vCPUs (AMD EPYC, Intel Xeon)."]}